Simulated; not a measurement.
{"property": "binding of a point defect to a dislocation", "host": "Zr", "host_structure": "hcp", "dislocation": "prismatic ⟨a⟩ edge dislocation", "burgers_vector": "1/3⟨11-20⟩, 3.18 Å long", "line": "[0001]", "glide_plane": "{1-100}", "defect": "Zr vacancy", "series": ["Substitutes for Zr, and its vacancy, at the prismatic ⟨a⟩ edge dislocation in Zr, by defect", "Zr vacancy at the dislocations of Zr, by dislocation", "A vacancy at the prismatic ⟨a⟩ edge dislocation in hcp elements, by host"], "definition": "The defect's energy in the perfect crystal less that at its best place found at the core, each over the same cell without it, so that a positive value means attraction. The defect is defined by the atoms added and removed, and may take any shape.", "cell": "A periodic cell of 648 atoms, 10.2 Å long along the line, has two straight dislocations of opposite sign. Each lies 25 Å from the nearest other, and the cell was strained to cancel its mean normal stresses across the line, which leaves shear stresses of up to 0.1 GPa. Like dislocations repeat every 43 Å on a glide plane, which makes a split or spread core narrower than a lone one. One dislocation takes the defect.", "method": "Plane-wave PAW DFT in our DFT code, at 0 K, with no vibrations or spin–orbit coupling. Every run has a cutoff of 330 eV (the middle of its fade, and below the program's default for many elements) and Gaussian smearing of 0.25 eV. PBEsol relaxed the structures, at its own lattice. The values in r²SCAN and RPBE are single points on those, scaled to each one's own volume. Each supercell's energy follows our DFT code's search for lower electronic states, magnetic ones included. The reference is a perfect supercell of 256 atoms with the same length along the line. Forces are under 0.02 eV/Å, with the atoms over 13 Å across the line from the defect held, on a 1×1×2 k-mesh that is shifted by a quarter step. Half-shifted meshes of 2×2×6 and 3×3×6 in the two cells, run from the same moments with no new search, change PBEsol's binding by +0.02 eV, which is added to each method's value. They also decide between places within 0.08 eV.", "search": "At the core the learned potential PET-MAD made 47 relaxations, from unlike sites and from random leaps. DFT relaxed 4 structures: the lowest of those and some sites picked for their strain or bonding. The perfect crystal was searched likewise, with 1 in DFT.", "known_errors": "This kind of calculation narrowly missed its check against measurements. r²SCAN gave 9 of 13 bindings within a factor of 1.5 (median error 18%), while H in Al, N in Fe, O in Ta and Ag in Al were 36 to 70% too weak. Differences between like cases had 13 of 16 signs right, but a median error of 53%, where 50% was allowed. That covers only the hosts Al, Fe, Ni, Cu, Ag, Ta and W. In a test with embedded-atom potentials, this cell bound a vacancy 27% more strongly in Mg and 57% more strongly in Zr than a cell over twice as wide. In 5 DFT repeats, a line at least half as long again changed the binding by 0.015 eV (3%) on average. In 11 random cases, a search twice as wide and from another seed changed none by over 0.03 eV (3%). On nine bindings in Al, Cu, Mo and W, eight of them in smaller cells, r²SCAN in VASP differed by 0.012 eV (2%) on average, and by at most 0.035 eV (9%). On 27 in Al, Nb and Ta it differed by 0.029 eV (4%) on average, and most for Fe, whose moments differed too: by 0.12 eV (14%) in Ta, and by 0.23 eV in Nb, where our DFT code found no binding. In 58 tests of r²SCAN, PBEsol and RPBE on small cells, these settings gave forces within 0.5% of those at 600 eV with the default cores.", "binding_energy_eV": {"PBEsol": 1.58, "r²SCAN": 1.96, "RPBE": 1.64}, "agreement": "All find attraction. They span 0.38 eV, or 22% of their mean size.", "by_place": {"about": "PBEsol's binding at each unlike place that it relaxed, on the relaxations' mesh, plus the finer meshes' change of the best place's binding. So the other rows can be 0.1 eV off. A vacancy that hopped has no volume here.", "columns": ["x from the core's middle (Å)", "y", "the clean site's volume (% over the crystal's)", "nearest atoms", "binding (eV)"], "rows": [[-0.4, -1.5, null, "a central Zr with 9 Zr at 2.95–3.28 Å", 1.58], [-0.4, -1.5, null, "a central Zr with 9 Zr at 2.95–3.27 Å", 1.57], [-0.4, -1.5, -4.2, "a central Zr with 9 Zr at 2.94–3.27 Å", 1.57], [19.3, 2.9, 0.0, "12 Zr at 3.06–3.23 Å from the defect's middle", 0.01, "between the dislocations"]]}, "structures_in_PBEsol": {"about": "Of the main states. Atoms are given in Å from the middle of the defect, with z along the line, and at the core y normal to {1-100}. The crystal's nearest neighbours are 3.17 Å apart.", "clean_core": {"atoms_unlike_the_crystal's_by_common_neighbour_analysis_in_5.12_ang_of_line": {"other": 16}}, "at_the_core": {"ang_from_the_core's_middle": 1.6, "side": "the extra half-plane's (compressed)", "nearest_atoms": "a central Zr with 9 Zr at 2.95–3.28 Å", "moment_added_to_the_cell_muB": 0.0, "atoms": ["Zr -0.15 0.04 0.00", "Zr -0.14 -2.91 0.00", "Zr -0.15 1.40 -2.68", "Zr -0.15 1.40 2.68", "Zr 1.35 -1.45 2.40", "Zr 1.35 -1.45 -2.40", "Zr 1.45 2.89 0.00", "Zr -1.64 -1.45 2.40", "Zr -1.64 -1.45 -2.40", "Zr -1.79 2.88 0.00", "Zr 3.59 0.12 0.00", "Zr -3.92 0.11 0.00", "Zr 2.86 -2.78 0.00", "Zr 2.79 1.34 2.74", "Zr 2.79 1.34 -2.74", "Zr -3.14 -2.78 0.00", "Zr -3.08 1.34 -2.73", "Zr -3.08 1.34 2.73"]}, "in_the_perfect_crystal": {"nearest_atoms": "12 Zr at 3.12–3.14 Å from the defect's middle", "ang_off_its_site": 0.0, "host_atoms_that_moved_over_0.3_bonds": 0, "moment_added_to_the_cell_muB": 0.0, "atoms": ["Zr -1.57 -0.91 -2.54", "Zr 1.57 -0.91 2.54", "Zr 0.00 1.82 2.54", "Zr -1.58 -0.91 2.54", "Zr 0.00 1.82 -2.54", "Zr 1.57 -0.91 -2.54", "Zr -1.60 2.70 0.00", "Zr 3.14 0.03 0.00", "Zr 1.54 -2.74 0.00", "Zr -3.14 0.03 0.00", "Zr 1.60 2.71 0.00", "Zr -1.54 -2.74 0.00", "Zr 3.17 1.83 2.57", "Zr 0.00 -3.67 2.57", "Zr 0.00 -3.67 -2.57", "Zr -3.18 1.83 -2.57", "Zr 3.18 1.83 -2.57", "Zr -3.18 1.83 2.57"]}}, "run_times": ["PBEsol relaxation of the host alone in the dipole's cell, with a search for lower electronic states, in our DFT code (648 atoms): 279 s on one H100.", "a search of a defect's sites and shapes, with the learned potential PET-MAD, 2 runs (256 to 648 atoms): 88 to 225 s each on 16 vCPUs (AMD EPYC).", "PBEsol relaxation of the defect in the dipole's cell, with a search for lower electronic states, in our DFT code, 4 runs (647 atoms): 210 to 253 s each on one H100.", "PBEsol single point of the host alone in the dipole's cell, on a finer mesh, in our DFT code (648 atoms): 116 s on one H100.", "PBEsol single point of the defect in the dipole's cell, on a finer mesh, in our DFT code, 3 runs (647 atoms): 123 to 125 s each on one H100.", "r²SCAN single point of the defect in the dipole's cell, with a search for lower electronic states, in our DFT code (647 atoms): 445 s on one H100.", "r²SCAN single point of the host alone in the dipole's cell, with a search for lower electronic states, in our DFT code (648 atoms): 447 s on one H100.", "RPBE single point of the defect in the dipole's cell, with a search for lower electronic states, in our DFT code (647 atoms): 208 s on one H100.", "RPBE single point of the host alone in the dipole's cell, with a search for lower electronic states, in our DFT code (648 atoms): 210 s on one H100.", "PBEsol relaxation of the host alone in the perfect supercell, with a search for lower electronic states, in our DFT code (256 atoms): 39 s on one H100.", "PBEsol relaxation of the defect in the perfect supercell, with a search for lower electronic states, in our DFT code (255 atoms): 43 s on one H100.", "PBEsol single point of the host alone in the perfect supercell, on a finer mesh, in our DFT code (256 atoms): 26 s on one H100.", "PBEsol single point of the defect in the perfect supercell, on a finer mesh, in our DFT code (255 atoms): 28 s on one H100.", "r²SCAN single point of the defect in the perfect supercell, with a search for lower electronic states, in our DFT code (255 atoms): 81 s on one H100.", "r²SCAN single point of the host alone in the perfect supercell, with a search for lower electronic states, in our DFT code (256 atoms): 64 s on one H100.", "RPBE single point of the defect in the perfect supercell, with a search for lower electronic states, in our DFT code (255 atoms): 40 s on one H100.", "RPBE single point of the host alone in the perfect supercell, with a search for lower electronic states, in our DFT code (256 atoms): 40 s on one H100."]}